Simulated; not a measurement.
{"formula": "Y2NiCu", "space_group": "Amm2", "property": "plasma frequency and Fermi velocity", "method": {"name": "r²SCAN", "program": "The DFT code and BoltzTraP2 26.3.1", "known_error": "In our tests on 28 metals, its plasma frequencies missed the measured ones by 13% in the median and were mostly too high, most of all in the magnets Fe and FeSn, at 1.7 and 2.6 times the measured."}, "notes": ["BoltzTraP2 interpolated the bands from 430 irreducible k-points. The sums over the Fermi surface are at 300 K, without spin–orbit coupling. The plasma frequency is Drude's, unscreened. All electrons are taken to have one mean free path λ, which isn't calculated. Correlations that make electrons heavier are left out."], "caution": "The crystal's structure or ground state is in some doubt; see the notes after the results.", "structure": {"cell": {"a": 4.345, "b": 3.752, "c": 10.182}, "sites": [["Y", "2a", 0, 0, 0], ["Y", "2b", 0.5, 0, 0.2774], ["Ni", "2a", 0, 0, 0.7085], ["Cu", "2b", 0.5, 0, 0.569]], "relaxed_in": "r²SCAN", "starting_structure": "a guess, made by putting other elements into another crystal's structure, and relaxing or resizing it with learned potentials"}, "values": {"plasma_frequency_eV": 3.97, "rms_fermi_velocity_1e5_m_per_s": 4.56, "resistivity_times_mean_free_path_1e-16_ohm_m2": 15.1, "lowest_plasma_frequency_eV": 3.06, "highest_plasma_frequency_eV": 4.56, "resistivity_times_mean_free_path_along_best_axis_1e-16_ohm_m2": 11.5, "resistivity_times_mean_free_path_along_worst_axis_1e-16_ohm_m2": 25.2}, "ground_state": {"method": "r²SCAN", "program": "dft", "energy_above_hull_meV_per_atom": 5, "magnetic_order": "none"}, "notes_on_the_results": {"notes": ["The plasma frequency is 4.56 eV along a, 4.14 along b and 3.06 along c, with a root mean square of 3.97. On their own k-mesh, these sums have 0.60 states per eV and atom at the Fermi level.", "The resistivity times λ is 11.5 × 10⁻¹⁶ Ω m² along a, 13.9 along b and 25.2 along c, with a harmonic mean of 15.1.", "The remaining notes are on the crystal's structure and ground state.", "Learned potentials relaxed some other structures of this formula and put them higher, and DFT didn't calculate them, so one may still be lower."]}, "run_times": {"this_property": ["r²SCAN single point with band energies, 3 runs (4 atoms, 576 k-points): from 22 s (bands at 150 k-points) to 32 s (bands at 430 k-points) on 4 vCPUs (AMD EPYC), summing to 83 s.", "BoltzTraP2, band interpolation and Boltzmann transport, 2 runs (4 atoms, 4 bands): 4 s (150 irreducible k-points) and 4 s (430 irreducible k-points) on 4 vCPUs (Intel Xeon).", "Together these used 6.1 vCPU-minutes."]}}